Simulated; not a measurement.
{"formula": "K5AlGe8", "space_group": "R-3m", "property": "band gap", "method": {"name": "HSE06, without phonons or spin–orbit coupling, but for the values that name the coupling", "program": "dft", "known_error": "In our tests on 150 semiconductors to which it gave 1 to 4 eV, HSE06 missed the measured gap by 0.3 eV on average, and was up to about 1 eV too narrow in ionic ones."}, "notes": ["Coordinates of k are in the reciprocal axes of the conventional cell."], "values": {"band_gap_eV": 1.62, "gap_type": "indirect", "valence_top_at": "zone-boundary point k = (0, 0.5, 1)", "conduction_bottom_at": "zone-boundary point k = (0.5, 0, 0.5)", "least_direct_gap_eV": 1.71, "least_direct_gap_at": "zone-boundary point k = (0.5, 0, 0.5)", "band_gap_with_spin_orbit_eV": 1.62}, "structure": {"cell": {"a": 6.562, "c": 33.096}, "sites": [["K", "3a", 0, 0, 0], ["K", "6c", 0, 0, 0.1771], ["K", "6c", 0, 0, 0.2776], ["Al", "3b", 0, 0, 0.5], ["Ge", "6c", 0, 0, 0.3767], ["Ge", "18h", 0.1371, 0.8629, 0.5644]], "relaxed_in": "r²SCAN", "starting_structure": "a guess, made by putting other elements into a structure that a learned potential had relaxed, and scaling its cell"}, "ground_state": {"method": "r²SCAN", "program": "dft", "energy_above_hull_meV_per_atom": 38, "band_gap_eV": 1.43, "magnetic_order": "none"}, "notes_on_the_results": {"notes": ["At their nearest, the two edges' k-points lie 0.28 Å⁻¹ apart.", "Spin–orbit coupling doesn't change the gap in r²SCAN on this structure, and so is taken not to change HSE06's."]}, "run_times": {"this_property": ["HSE06 single point (14 atoms, 32 k-points): 8 s on 16 vCPUs (AMD EPYC).", "r²SCAN+SOC single point with band energies (14 atoms, 36 k-points, with a search for the band edges over many further k-points): 22 s on 16 vCPUs (Intel Xeon).", "Together these used 8.0 vCPU-minutes.", "Of these, the runs added for a study of the band edges with spin–orbit coupling (methods run: r²SCAN+SOC) used 5.9 vCPU-minutes.", "A calculation may also rest on runs that weren't added for it."]}}